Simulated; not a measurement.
{"series": "Adsorption of the hydrides of C, N, O and F on Ge(100)-(2×1), with one SH and one H on each dimer, and every SH on the same side of the row", "what_changes": "the element", "about": "These values are gathered from the members' own records, and the series may have further members that aren't given here. A pair of members is compared in the methods that have both. The methods disagree on it if two put it in opposite orders, each by more than any stated margin, and it's otherwise too close to tell if one is within that margin. Signs are counted likewise. A percentage is null where the mean size is within the margin. Agreement between methods doesn't show that they're right.", "quantities": [{"quantity": "adsorption energy, in eV", "methods_and_checks": ["Plane-wave PAW DFT, with one adsorbate in a periodic slab's cell. A learned potential proposed the poses, r²SCAN+rVV10 relaxed the best, and the other functionals took its lowest structure, which they relaxed again on metals and left as it was elsewhere, so another form may be lower in them. Each value is for the lowest structure found in which the adsorbate stays whole, counted from the clean slab and the free adsorbate, and is negative for binding. A member that reacted in every start, or in effect in its lowest structure, is missing. Reactions weren't searched for and no barrier was calculated, so a member with no remark on a lower product may be only metastable too. Members can also differ in their cell, as each one's coverage shows, and unlike surfaces in their slab's thickness and in how fully they're ended."], "members": [{"member": "CH4", "note": "0.8 per nm²; no bond to the surface; its class is unchecked against measurements", "r²SCAN+rVV10": -0.14, "rev-vdW-DF2": -0.12, "RPBE-D3": -0.14, "HSE06-D3": -0.17, "ωB97M-V": -0.16}, {"member": "NH3", "note": "0.8 per nm²; hydrogen-bonded; its class is unchecked against measurements", "r²SCAN+rVV10": -0.43, "rev-vdW-DF2": -0.4, "RPBE-D3": -0.41, "HSE06-D3": -0.42, "ωB97M-V": -0.34}, {"member": "H2O", "note": "0.8 per nm²; hydrogen-bonded, reaching below the outermost atoms; its class is unchecked against measurements", "r²SCAN+rVV10": -0.47, "rev-vdW-DF2": -0.4, "RPBE-D3": -0.36, "HSE06-D3": -0.42, "ωB97M-V": -0.44}, {"member": "HF", "note": "0.8 per nm²; hydrogen-bonded, reaching below the outermost atoms; its class is unchecked against measurements", "r²SCAN+rVV10": -0.55, "rev-vdW-DF2": -0.48, "RPBE-D3": -0.42, "HSE06-D3": -0.46, "ωB97M-V": -0.49}], "agreement": {"margin": 0.05, "all methods": {"on_each_member's_sign": {"agree": 4, "disagree": 0}, "on_each_pair's_order": {"agree": 3, "disagree": 0, "too_close_to_tell": 3}}, "rev-vdW-DF2 against r²SCAN+rVV10": {"on_each_member's_sign": {"agree": 4, "disagree": 0}, "on_each_pair's_order": {"agree": 5, "disagree": 0, "too_close_to_tell": 1}, "mean_difference": 0.0475, "mean_absolute_difference_as_percent_of_the_mean_size": 11.9, "mean_absolute_difference_in_changes_between_members_as_percent_of_their_mean_size": 15.0}, "RPBE-D3 against r²SCAN+rVV10": {"on_each_member's_sign": {"agree": 4, "disagree": 0}, "on_each_pair's_order": {"agree": 4, "disagree": 0, "too_close_to_tell": 2}, "mean_difference": 0.065, "mean_absolute_difference_as_percent_of_the_mean_size": 16.4, "mean_absolute_difference_in_changes_between_members_as_percent_of_their_mean_size": 37.8}, "HSE06-D3 against r²SCAN+rVV10": {"on_each_member's_sign": {"agree": 4, "disagree": 0}, "on_each_pair's_order": {"agree": 3, "disagree": 0, "too_close_to_tell": 3}, "mean_difference": 0.03, "mean_absolute_difference_as_percent_of_the_mean_size": 11.3, "mean_absolute_difference_in_changes_between_members_as_percent_of_their_mean_size": 31.5}, "ωB97M-V against r²SCAN+rVV10": {"on_each_member's_sign": {"agree": 4, "disagree": 0}, "on_each_pair's_order": {"agree": 4, "disagree": 0, "too_close_to_tell": 2}, "mean_difference": 0.04, "mean_absolute_difference_as_percent_of_the_mean_size": 12.6, "mean_absolute_difference_in_changes_between_members_as_percent_of_their_mean_size": 28.3}}}]}